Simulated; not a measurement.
{"property": "local vibrational modes of a defect", "host": "zinc-blende GaAs", "formula": "GaAs", "defect": "S on a site of As paired with a vacancy of Ga", "symbol": "S_As–v_Ga", "charge": "-2", "space_group_of_the_host": "F-43m", "series": ["Local modes of S on a site of As paired with another defect, in zinc-blende GaAs", "Local modes of S_As–v_Ga in zinc-blende GaAs, by charge", "Local modes of S_As–v_Ga(-2) across hosts"], "method": "Every value is calculated by DFT, and not measured, in the plane-wave PAW program VASP 6.6.1, and is in the meta-GGA r²SCAN unless it's under another method's name. The cell has 64 sites, on the lattice of r²SCAN in our DFT code, with a shifted 2×2×2 k-mesh, a cutoff of 500 eV and the PAW files As_GW, Ga_d_GW and S_GW. Its charge has a uniform background, and its forces no correction for that. Each run began with a rough one in PBEsol, from neutral atoms, whose mismatch in charge can set off a BRMIX warning there. The form and spin that it starts from were the lowest at this charge in HSE06, in a search of many sites, shapes and spins in our DFT code, on an earlier build, in which this charge is stable for some Fermi levels. That leaves out states whose carrier spreads into the host's bands. Such a search misses a lower form in about 4% of cases. r²SCAN relaxed that start, and moved the light atom (S#1) by ±0.02 Å along three axes. The other force constants began as the perfect supercell's in r²SCAN, with guessed springs for new bonds. Those that a local mode needs were then calculated, by further moves along it, until at least 95% of it lay along calculated moves. That analysis is by our own code. To compare methods, r²SCAN, the screened hybrid HSE06 and the GGAs PBEsol and RPBE were each set to relax the defect in a cell of 64 sites with one k-point, and to move it there along the highest of those modes, up to three (only the highest of a degenerate set), allowing for a small change in their shape. All keep that one lattice. Each method's own would change its values. There is no dispersion term, spin–orbit coupling, temperature or zero-point expansion of the lattice.", "lab_check": "For modes of heavier atoms, r²SCAN passed a check against 45 measured lines in semiconductors, with none in an oxide. It found no mode for one. Its harmonic values of the rest were 2.0% off on average and 9% at worst, and its changes between defects in one host were 8% off, with the right sign in 269 of the 270 that were over 3%. HSE06 was about 2% off, and PBEsol and RPBE 3 to 4% too low. Over both H and heavier atoms, 45 isotope shifts were 4.6% off. Most of the measured lines were read in abstracts, reviews and tables, and no mode in a gap of the host's bands was among them.", "known_error": "No larger cell was tried in this host. In silicon, a cell of this size with this k-mesh mostly gave wavenumbers up to 3% lower than one of 216 sites, and another structure for H beside Pt or Ag. Harder PAW files at 950 eV changed 115 defects' modes by 0.5% on average and 7% at most. Moving every atom changed three defects' by at most 0.2%. A mode near a band's edge can count as local in one cell and not in another, and one can be missed if it's weakly localised, above all in a gap, or if it lies mostly on a displaced neighbour. Under 1,000 cm⁻¹ HSE06's values, which come from its forces, are now and then rough. ", "definitions": "A local mode here lies outside the perfect crystal's phonon bands (over 1% above their top, or in a gap and 2.5% clear of them), and has at least 30% of its kinetic energy on the light atoms and their neighbours. The defect's other atoms may have modes of their own, which are given apart, and only where they were calculated and lie over 2% above the bands. The point group is that of the atoms within about 3 Å of the defect, to 0.05 Å. Modes that it makes degenerate are given as one, at their mean, since the cell's shape and its k-points can split them, and can lower the point group too. Wavenumbers are harmonic unless they're called anharmonic, and are for each element's commonest isotope. Whether a mode shows in infrared absorption or Raman scattering isn't calculated. A light atom's force constants and own wavenumbers are with every other atom held, along its three principal axes, and aren't lines of a spectrum. Its quartiles are those of the wavenumbers among which its kinetic energy along that axis is shared once all atoms move. Inside the host's bands these are rough, since they rest mostly on the perfect crystal's force constants, and are no sharp lines. A small v is a vacancy.", "structure_in_r²SCAN": {"shape": "One S lies on a 4-fold site of As, with 3 Ga at 2.38 Å. A 4-fold site of Ga is empty, 2.56 Å from the S.", "point_group": "C3v", "atoms_Å": {"S#1": "0.000 0.000 0.000", "Ga#2": "1.345 -1.433 1.345", "Ga#3": "-1.434 1.344 1.345", "Ga#4": "1.345 1.344 -1.434"}, "largest_force_left_eV/Å": 0.005}, "electrons_in_r²SCAN": {"net_spin_μB": 0, "least_gap_within_one_spin_at_the_k_point_eV": 1.34, "energies_of_other_net_spins_above_it_unrelaxed_with_64_sites_and_one_k_point_eV": {"2 μB": 1.44}}, "top_of_the_host's_phonon_bands_in_r²SCAN": "285 cm⁻¹, from the force constants of a perfect cell of 216 sites. Those lack the long-range field of the longest longitudinal optical waves, which may lie higher, or in a gap. Without that field a gap among the optical bands can also close, and a mode in it then isn't listed.", "local_modes": [{"r²SCAN_wavenumber_cm⁻¹": 298, "degeneracy": 2, "split_in_this_cell_into_cm⁻¹": [298, 298], "lies": "5% above the host's phonon bands, but so near them that the longest longitudinal optical waves, which the cell lacks, may reach it", "shares_of_its_kinetic_energy": {"S#1": 0.72, "Ga#2": 0.06, "Ga#3": 0.05, "Ga#4": 0.05}, "isotopes_in_r²SCAN": [{"change": "³⁴S in place of ³²S at S#1", "wavenumber_cm⁻¹": 292, "shift_cm⁻¹": -6.2}], "by_method_with_64_sites_and_one_k_point_cm⁻¹": {"r²SCAN": 300, "HSE06": 303, "PBEsol": 289, "RPBE": 295}, "methods'_range_as_%_of_their_mean": 4.7}], "light_atoms_in_r²SCAN": [{"atom": "S#1", "neighbours_Å": {"Ga#2": 2.381, "Ga#3": 2.382, "Ga#4": 2.382}, "principal_axes": [{"axis": "0.15 -0.77 0.62", "force_constant_eV/Å²": 8.69, "own_wavenumber_cm⁻¹": 272, "quartiles_cm⁻¹": [270, 300, 300]}, {"axis": "0.80 -0.27 -0.53", "force_constant_eV/Å²": 8.68, "own_wavenumber_cm⁻¹": 272, "quartiles_cm⁻¹": [270, 300, 300]}, {"axis": "0.58 0.58 0.58", "force_constant_eV/Å²": 4.09, "own_wavenumber_cm⁻¹": 187, "quartiles_cm⁻¹": [120, 190, 220]}]}], "bonds_by_method_with_64_sites_and_one_k_point_Å": {"mean from S#1 to Ga#2, Ga#3 and Ga#4": {"r²SCAN": 2.381, "HSE06": 2.378, "PBEsol": 2.381, "RPBE": 2.389}}, "host_crystal": {"primitive_cell_Å": ["2.8340 -2.8341 0.0000", "-2.8340 0.0000 -2.8340", "2.8340 2.8341 0.0000"], "supercell_matrices": {"64 sites": [[2, 4, 2], [2, 0, 2], [2, 0, -2]]}}, "run_times": ["r²SCAN relaxation, force constants and local modes, in VASP, in the small cell, on a 2×2×2 k-mesh (63 atoms): 3,207 s on 32 vCPUs (Intel Xeon).", "r²SCAN relaxation and displacements, in VASP, in the small cell (63 atoms): 761 s on 16 vCPUs (AMD EPYC).", "HSE06 relaxation and displacements, in VASP, in the small cell (63 atoms): 1,192 s on 32 vCPUs (AMD EPYC).", "PBEsol relaxation and displacements, in VASP, in the small cell (63 atoms): 295 s on 16 vCPUs (AMD EPYC).", "RPBE relaxation and displacements, in VASP, in the small cell (63 atoms): 421 s on 16 vCPUs (Intel Xeon).", "r²SCAN single point at another spin, in VASP, in the small cell (63 atoms): 134 s on 32 vCPUs (AMD EPYC)."]}